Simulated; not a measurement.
{"series": "Paramagnetic defects on a site of Zr in monoclinic ZrO₂, at the charge 0", "what_changes": "what is there (a small v is a vacancy)", "about": "These values are gathered from the members' own records, and the series may have further members that aren't given here. A pair of members is compared in the methods that have both. The methods disagree on it if two put it in opposite orders, each by more than any stated margin, and it's otherwise too close to tell if one is within that margin. Signs are counted likewise. A percentage is null where the mean size is within the margin. Agreement between methods doesn't show that they're right.", "quantities": [{"quantity": "the principal hyperfine coupling of ¹⁷O, for the shell and along the axis where it's largest in HSE06, in MHz", "methods_and_checks": ["These are calculated by DFT in VASP, in HSE06, a dielectric-dependent PBE0, r²SCAN and PBEsol, all at HSE06's static structure, with no spin–orbit coupling. Even in the hybrids, a small isotropic part can be off by tens of per cent or more for that reason, as each record's tests on radicals show. Each cell has one k-point. For the same spin density a coupling goes as 1/S. Against measured couplings, HSE06's median error in size was 7% for nuclei other than transition-metal guests' own, which passed our check, and 39% for those, which missed it: d³ and d⁵ ions were too small, and the d⁷ and d⁸ ions of Co, Ni and Cu too large."], "members": [{"member": "Ag_Zr, S = 1/2", "note": "a small coupling of Zr is rough; perhaps not the lowest state", "HSE06": -282.0, "DD-PBE0": -272.0, "r²SCAN": -310.0, "PBEsol": -210.0}, {"member": "Al_Zr, S = 1/2", "note": "a small coupling of Zr is rough; perhaps not the lowest state", "HSE06": -308.0, "DD-PBE0": -300.0, "r²SCAN": -336.0, "PBEsol": -211.0}, {"member": "As_Zr, S = 1/2", "note": "a small coupling of Zr is rough; never the lowest charge", "HSE06": -116.0, "DD-PBE0": -112.0, "r²SCAN": -118.0, "PBEsol": -90.3}, {"member": "Au_Zr, S = 1/2", "note": "a small coupling of Zr is rough; never the lowest charge", "HSE06": -284.0, "DD-PBE0": -275.0, "r²SCAN": -313.0, "PBEsol": -213.0}, {"member": "Bi_Zr, S = 1/2", "note": "a small coupling of Zr is rough; never the lowest charge", "HSE06": -104.0, "DD-PBE0": -101.0, "r²SCAN": -103.0, "PBEsol": -81.2}, {"member": "Co_Zr, S = 5/2", "note": "a small coupling of Zr is rough", "HSE06": -66.6, "DD-PBE0": -64.9, "r²SCAN": -70.0, "PBEsol": -36.0}, {"member": "Cr_Zr, S = 1", "note": "a small coupling of Zr is rough; a core term was replaced from the other methods", "HSE06": 19.0, "DD-PBE0": 17.9, "r²SCAN": 17.7, "PBEsol": 14.5}, {"member": "Cu_Zr, S = 1/2", "note": "a small coupling of Zr is rough", "HSE06": -285.0, "DD-PBE0": -276.0, "r²SCAN": -313.0, "PBEsol": -210.0}, {"member": "Fe_Zr, S = 2", "note": "another state is close; a small coupling of Zr is rough", "HSE06": -27.5, "DD-PBE0": -27.2, "r²SCAN": -29.9, "PBEsol": -24.9}, {"member": "Ga_Zr, S = 1/2", "note": "a small coupling of Zr is rough; perhaps not the lowest state", "HSE06": -307.0, "DD-PBE0": -299.0, "r²SCAN": -333.0, "PBEsol": -203.0}, {"member": "In_Zr, S = 1/2", "note": "a small coupling of Zr is rough; perhaps not the lowest state", "HSE06": -249.0, "DD-PBE0": -238.0, "r²SCAN": -262.0, "PBEsol": -175.0}, {"member": "Ir_Zr, S = 1/2", "note": "a small coupling of Zr is rough; the PAW file's error in its metal's a is large", "HSE06": -39.9, "DD-PBE0": -39.7, "r²SCAN": -46.1, "PBEsol": -39.0}, {"member": "La_Zr, S = 1/2", "note": "a small coupling of Zr is rough; perhaps not the lowest state", "HSE06": -221.0, "DD-PBE0": -215.0, "r²SCAN": -231.0, "PBEsol": -175.0}, {"member": "Mn_Zr, S = 3/2", "note": "a small coupling of Zr is rough", "HSE06": 13.4, "DD-PBE0": 11.8, "r²SCAN": 8.45, "PBEsol": 7.84}, {"member": "Mo_Zr, S = 1", "note": "a small coupling of Zr is rough", "HSE06": 7.23, "DD-PBE0": 7.21, "r²SCAN": 2.66, "PBEsol": 8.1}, {"member": "Nb_Zr, S = 1/2", "note": "a small coupling of Zr is rough; the PAW file's error in its metal's a is large", "HSE06": 9.57, "DD-PBE0": 9.37, "r²SCAN": 6.4, "PBEsol": 8.86}, {"member": "Ni_Zr, S = 1", "note": "a small coupling of Zr is rough; the PAW file's error in its metal's a is large; perhaps not the lowest state", "HSE06": -173.0, "DD-PBE0": -169.0, "r²SCAN": -192.0, "PBEsol": -114.0}, {"member": "Os_Zr, S = 1", "note": "a small coupling of Zr is rough; the PAW file's error in its metal's a is large", "HSE06": -14.8, "DD-PBE0": -14.3, "r²SCAN": -20.2, "PBEsol": -11.9}, {"member": "Re_Zr, S = 3/2", "note": "a small coupling of Zr is rough", "HSE06": -11.8, "DD-PBE0": -11.9, "r²SCAN": -12.8, "PBEsol": -12.2}, {"member": "Rh_Zr, S = 1/2", "note": "a small coupling of Zr is rough", "HSE06": -57.7, "DD-PBE0": -57.0, "r²SCAN": -64.3, "PBEsol": -51.5}, {"member": "Ru_Zr, S = 1", "note": "a small coupling of Zr is rough", "HSE06": -17.8, "DD-PBE0": -17.3, "r²SCAN": -23.0, "PBEsol": -14.7}, {"member": "Sb_Zr, S = 1/2", "note": "a small coupling of Zr is rough; never the lowest charge", "HSE06": -133.0, "DD-PBE0": -129.0, "r²SCAN": -134.0, "PBEsol": -108.0}, {"member": "Sc_Zr, S = 1/2", "note": "a small coupling of Zr is rough; perhaps not the lowest state", "HSE06": -291.0, "DD-PBE0": -281.0, "r²SCAN": -298.0, "PBEsol": -171.0}, {"member": "Ta_Zr, S = 1/2", "note": "a small coupling of Zr is rough; the PAW file's error in its metal's a is large", "HSE06": 8.52, "DD-PBE0": 8.09, "r²SCAN": 4.83, "PBEsol": 6.44}, {"member": "Tc_Zr, S = 3/2", "note": "a small coupling of Zr is rough", "HSE06": -9.44, "DD-PBE0": -9.49, "r²SCAN": -10.4, "PBEsol": -9.89}, {"member": "V_Zr, S = 1/2", "note": "a small coupling of Zr is rough", "HSE06": 15.4, "DD-PBE0": 14.4, "r²SCAN": 17.3, "PBEsol": 11.2}, {"member": "W_Zr, S = 1", "note": "a small coupling of Zr is rough; the PAW file's error in its metal's a is large", "HSE06": 7.56, "DD-PBE0": 7.39, "r²SCAN": 2.26, "PBEsol": 7.74}, {"member": "Y_Zr, S = 1/2", "note": "a small coupling of Zr is rough; perhaps not the lowest state", "HSE06": -285.0, "DD-PBE0": -273.0, "r²SCAN": -282.0, "PBEsol": -158.0}], "agreement": {"margin": 1.0, "all methods": {"on_each_member's_sign": {"agree": 28, "disagree": 0}, "on_each_pair's_order": {"agree": 347, "disagree": 17, "too_close_to_tell": 14}}, "DD-PBE0 against HSE06": {"on_each_member's_sign": {"agree": 28, "disagree": 0}, "on_each_pair's_order": {"agree": 370, "disagree": 0, "too_close_to_tell": 8}, "mean_difference": 3.47, "mean_absolute_difference_as_percent_of_the_mean_size": 3.2, "mean_absolute_difference_in_changes_between_members_as_percent_of_their_mean_size": 3.5}, "r²SCAN against HSE06": {"on_each_member's_sign": {"agree": 28, "disagree": 0}, "on_each_pair's_order": {"agree": 367, "disagree": 4, "too_close_to_tell": 7}, "mean_difference": -8.54, "mean_absolute_difference_as_percent_of_the_mean_size": 7.5, "mean_absolute_difference_in_changes_between_members_as_percent_of_their_mean_size": 7.5}, "PBEsol against HSE06": {"on_each_member's_sign": {"agree": 28, "disagree": 0}, "on_each_pair's_order": {"agree": 348, "disagree": 16, "too_close_to_tell": 14}, "mean_difference": 33.9, "mean_absolute_difference_as_percent_of_the_mean_size": 29.2, "mean_absolute_difference_in_changes_between_members_as_percent_of_their_mean_size": 32.7}}}, {"quantity": "the principal hyperfine coupling of ⁹¹Zr, for the shell and along the axis where it's largest in HSE06, in MHz", "methods_and_checks": ["These are calculated by DFT in VASP, in HSE06, a dielectric-dependent PBE0, r²SCAN and PBEsol, all at HSE06's static structure, with no spin–orbit coupling. Even in the hybrids, a small isotropic part can be off by tens of per cent or more for that reason, as each record's tests on radicals show. Each cell has one k-point. For the same spin density a coupling goes as 1/S. Against measured couplings, HSE06's median error in size was 7% for nuclei other than transition-metal guests' own, which passed our check, and 39% for those, which missed it: d³ and d⁵ ions were too small, and the d⁷ and d⁸ ions of Co, Ni and Cu too large."], "members": [{"member": "Ag_Zr, S = 1/2", "note": "a small coupling of Zr is rough; perhaps not the lowest state", "HSE06": 14.5, "DD-PBE0": 13.6, "r²SCAN": 14.0, "PBEsol": 12.0}, {"member": "Al_Zr, S = 1/2", "note": "a small coupling of Zr is rough; perhaps not the lowest state", "HSE06": 10.3, "DD-PBE0": 10.1, "r²SCAN": 10.0, "PBEsol": 8.14}, {"member": "As_Zr, S = 1/2", "note": "a small coupling of Zr is rough; never the lowest charge", "HSE06": -10.3, "DD-PBE0": -10.2, "r²SCAN": -9.71, "PBEsol": -9.3}, {"member": "Au_Zr, S = 1/2", "note": "a small coupling of Zr is rough; never the lowest charge", "HSE06": 14.4, "DD-PBE0": 13.6, "r²SCAN": 14.1, "PBEsol": 11.6}, {"member": "Bi_Zr, S = 1/2", "note": "a small coupling of Zr is rough; never the lowest charge", "HSE06": -6.87, "DD-PBE0": -6.79, "r²SCAN": -5.94, "PBEsol": -5.37}, {"member": "Co_Zr, S = 5/2", "note": "a small coupling of Zr is rough", "HSE06": -5.08, "DD-PBE0": -5.1, "r²SCAN": -5.21, "PBEsol": -6.42}, {"member": "Cr_Zr, S = 1", "note": "a small coupling of Zr is rough; a core term was replaced from the other methods", "HSE06": -11.4, "DD-PBE0": -11.9, "r²SCAN": -10.9, "PBEsol": -13.7}, {"member": "Cu_Zr, S = 1/2", "note": "a small coupling of Zr is rough", "HSE06": 14.7, "DD-PBE0": 13.6, "r²SCAN": 14.0, "PBEsol": 11.7}, {"member": "Fe_Zr, S = 2", "note": "another state is close; a small coupling of Zr is rough", "HSE06": -5.05, "DD-PBE0": -5.15, "r²SCAN": -4.75, "PBEsol": -5.74}, {"member": "Ga_Zr, S = 1/2", "note": "a small coupling of Zr is rough; perhaps not the lowest state", "HSE06": 11.0, "DD-PBE0": 11.1, "r²SCAN": 10.4, "PBEsol": 7.79}, {"member": "In_Zr, S = 1/2", "note": "a small coupling of Zr is rough; perhaps not the lowest state", "HSE06": 13.7, "DD-PBE0": 12.8, "r²SCAN": 12.7, "PBEsol": 10.3}, {"member": "Ir_Zr, S = 1/2", "note": "a small coupling of Zr is rough; the PAW file's error in its metal's a is large", "HSE06": -18.8, "DD-PBE0": -19.4, "r²SCAN": -18.6, "PBEsol": -21.9}, {"member": "La_Zr, S = 1/2", "note": "a small coupling of Zr is rough; perhaps not the lowest state", "HSE06": 17.6, "DD-PBE0": 15.5, "r²SCAN": 13.5, "PBEsol": 11.5}, {"member": "Mn_Zr, S = 3/2", "note": "a small coupling of Zr is rough", "HSE06": -7.02, "DD-PBE0": -7.54, "r²SCAN": -6.81, "PBEsol": -8.58}, {"member": "Mo_Zr, S = 1", "note": "a small coupling of Zr is rough", "HSE06": -5.67, "DD-PBE0": -5.62, "r²SCAN": -4.97, "PBEsol": -6.47}, {"member": "Nb_Zr, S = 1/2", "note": "a small coupling of Zr is rough; the PAW file's error in its metal's a is large", "HSE06": -14.2, "DD-PBE0": -13.6, "r²SCAN": -11.8, "PBEsol": -14.9}, {"member": "Ni_Zr, S = 1", "note": "a small coupling of Zr is rough; the PAW file's error in its metal's a is large; perhaps not the lowest state", "HSE06": 5.46, "DD-PBE0": 4.83, "r²SCAN": 5.32, "PBEsol": 3.06}, {"member": "Os_Zr, S = 1", "note": "a small coupling of Zr is rough; the PAW file's error in its metal's a is large", "HSE06": -11.9, "DD-PBE0": -12.2, "r²SCAN": -11.2, "PBEsol": -13.9}, {"member": "Re_Zr, S = 3/2", "note": "a small coupling of Zr is rough", "HSE06": -7.21, "DD-PBE0": -7.38, "r²SCAN": -6.45, "PBEsol": -8.4}, {"member": "Rh_Zr, S = 1/2", "note": "a small coupling of Zr is rough", "HSE06": -7.28, "DD-PBE0": -7.55, "r²SCAN": -7.94, "PBEsol": -9.55}, {"member": "Ru_Zr, S = 1", "note": "a small coupling of Zr is rough", "HSE06": -12.6, "DD-PBE0": -12.9, "r²SCAN": -12.0, "PBEsol": -14.4}, {"member": "Sb_Zr, S = 1/2", "note": "a small coupling of Zr is rough; never the lowest charge", "HSE06": -8.66, "DD-PBE0": -8.8, "r²SCAN": -7.52, "PBEsol": -7.43}, {"member": "Sc_Zr, S = 1/2", "note": "a small coupling of Zr is rough; perhaps not the lowest state", "HSE06": 12.5, "DD-PBE0": 11.5, "r²SCAN": 11.1, "PBEsol": 8.07}, {"member": "Ta_Zr, S = 1/2", "note": "a small coupling of Zr is rough; the PAW file's error in its metal's a is large", "HSE06": -14.0, "DD-PBE0": -13.9, "r²SCAN": -11.6, "PBEsol": -14.5}, {"member": "Tc_Zr, S = 3/2", "note": "a small coupling of Zr is rough", "HSE06": -7.78, "DD-PBE0": -7.98, "r²SCAN": -7.23, "PBEsol": -9.26}, {"member": "V_Zr, S = 1/2", "note": "a small coupling of Zr is rough", "HSE06": -17.1, "DD-PBE0": -18.2, "r²SCAN": -15.8, "PBEsol": -19.9}, {"member": "W_Zr, S = 1", "note": "a small coupling of Zr is rough; the PAW file's error in its metal's a is large", "HSE06": -6.0, "DD-PBE0": -6.12, "r²SCAN": -5.5, "PBEsol": -7.35}, {"member": "Y_Zr, S = 1/2", "note": "a small coupling of Zr is rough; perhaps not the lowest state", "HSE06": 12.1, "DD-PBE0": 11.9, "r²SCAN": 9.13, "PBEsol": 7.73}], "agreement": {"margin": 1.0, "all methods": {"on_each_member's_sign": {"agree": 28, "disagree": 0}, "on_each_pair's_order": {"agree": 320, "disagree": 5, "too_close_to_tell": 53}}, "DD-PBE0 against HSE06": {"on_each_member's_sign": {"agree": 28, "disagree": 0}, "on_each_pair's_order": {"agree": 343, "disagree": 0, "too_close_to_tell": 35}, "mean_difference": -0.398, "mean_absolute_difference_as_percent_of_the_mean_size": 4.4, "mean_absolute_difference_in_changes_between_members_as_percent_of_their_mean_size": 4.4}, "r²SCAN against HSE06": {"on_each_member's_sign": {"agree": 28, "disagree": 0}, "on_each_pair's_order": {"agree": 331, "disagree": 1, "too_close_to_tell": 46}, "mean_difference": 0.035, "mean_absolute_difference_as_percent_of_the_mean_size": 8.8, "mean_absolute_difference_in_changes_between_members_as_percent_of_their_mean_size": 10.8}, "PBEsol against HSE06": {"on_each_member's_sign": {"agree": 28, "disagree": 0}, "on_each_pair's_order": {"agree": 324, "disagree": 4, "too_close_to_tell": 50}, "mean_difference": -1.95, "mean_absolute_difference_as_percent_of_the_mean_size": 20.4, "mean_absolute_difference_in_changes_between_members_as_percent_of_their_mean_size": 14.4}}}]}